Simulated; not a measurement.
{"series": "Ordered monolayers: R–SH → RS* + ½ H₂; bare TiC(100); 3.57 molecules per nm²", "what_changes": "the tail", "about": "These values are gathered from the members' own records, and the series may have further members that aren't given here. A pair of members is compared in the methods that have both. The methods disagree on it if two put it in opposite orders, each by more than any stated margin, and it's otherwise too close to tell if one is within that margin. Signs are counted likewise. A percentage is null where the mean size is within the margin. Agreement between methods doesn't show that they're right.", "quantities": [{"quantity": "the energy of the equation, per molecule, in eV", "methods_and_checks": ["Plane-wave PAW DFT in VASP 6.6.1, at 0 K with no vibrations. rev-vdW-DF2 relaxed the structures, and r²SCAN+rVV10, optB88-vdW and BEEF-vdW are single points on those. This slab is thin: with four more planes, two layers' changes of work function moved by 0.10 and 0.06 eV (5 and 19%), and the energy moved by at most 0.05 eV (4%). These calculations missed our marks against measured monolayers, as their changes of work function are off by 69 to 87%, mostly too negative, and their energies are unchecked. A second, harder search of 55 random layers found a packing over 0.1 eV lower for 3 of them, by up to 0.3 eV (16%). It moved their changes of work function, which depend strongly on the packing, by about 0.14 eV (12%) on average, and by up to 1.6 eV."], "members": [{"member": "R = butyl", "rev-vdW-DF2": -1.19, "r²SCAN+rVV10": -1.19, "optB88-vdW": -1.25, "BEEF-vdW": -0.68}, {"member": "R = phenyl", "rev-vdW-DF2": -1.14, "r²SCAN+rVV10": -1.14, "optB88-vdW": -1.21, "BEEF-vdW": -0.66}, {"member": "R = octyl", "rev-vdW-DF2": -1.53, "r²SCAN+rVV10": -1.55, "optB88-vdW": -1.73, "BEEF-vdW": -0.96}, {"member": "R = 1H,1H,2H,2H-perfluorodecyl", "rev-vdW-DF2": -1.46, "r²SCAN+rVV10": -1.62, "optB88-vdW": -1.87, "BEEF-vdW": -1.34}, {"member": "R = dodecyl", "rev-vdW-DF2": -1.88, "r²SCAN+rVV10": -1.91, "optB88-vdW": -2.22, "BEEF-vdW": -1.22}, {"member": "R = octadecyl", "rev-vdW-DF2": -2.41, "r²SCAN+rVV10": -2.44, "optB88-vdW": -2.96, "BEEF-vdW": -1.67}], "agreement": {"margin": 0.1, "all methods": {"on_each_member's_sign": {"agree": 6, "disagree": 0}, "on_each_pair's_order": {"agree": 12, "disagree": 1, "too_close_to_tell": 2}}, "r²SCAN+rVV10 against rev-vdW-DF2": {"on_each_member's_sign": {"agree": 6, "disagree": 0}, "on_each_pair's_order": {"agree": 13, "disagree": 0, "too_close_to_tell": 2}, "mean_difference": -0.04, "mean_absolute_difference_as_percent_of_the_mean_size": 2.5, "mean_absolute_difference_in_changes_between_members_as_percent_of_their_mean_size": 10.6}, "optB88-vdW against rev-vdW-DF2": {"on_each_member's_sign": {"agree": 6, "disagree": 0}, "on_each_pair's_order": {"agree": 13, "disagree": 0, "too_close_to_tell": 2}, "mean_difference": -0.272, "mean_absolute_difference_as_percent_of_the_mean_size": 17.0, "mean_absolute_difference_in_changes_between_members_as_percent_of_their_mean_size": 42.5}, "BEEF-vdW against rev-vdW-DF2": {"on_each_member's_sign": {"agree": 6, "disagree": 0}, "on_each_pair's_order": {"agree": 12, "disagree": 1, "too_close_to_tell": 2}, "mean_difference": 0.513, "mean_absolute_difference_as_percent_of_the_mean_size": 32.0, "mean_absolute_difference_in_changes_between_members_as_percent_of_their_mean_size": 43.6}}}, {"quantity": "the change of work function, in eV", "methods_and_checks": ["Plane-wave PAW DFT in VASP 6.6.1, at 0 K with no vibrations. rev-vdW-DF2 relaxed the structures, and r²SCAN+rVV10, optB88-vdW and BEEF-vdW are single points on those. This slab is thin: with four more planes, two layers' changes of work function moved by 0.10 and 0.06 eV (5 and 19%), and the energy moved by at most 0.05 eV (4%). These calculations missed our marks against measured monolayers, as their changes of work function are off by 69 to 87%, mostly too negative, and their energies are unchecked. A second, harder search of 55 random layers found a packing over 0.1 eV lower for 3 of them, by up to 0.3 eV (16%). It moved their changes of work function, which depend strongly on the packing, by about 0.14 eV (12%) on average, and by up to 1.6 eV."], "members": [{"member": "R = butyl", "rev-vdW-DF2": -1.76, "r²SCAN+rVV10": -1.85, "optB88-vdW": -1.72, "BEEF-vdW": -1.65}, {"member": "R = phenyl", "rev-vdW-DF2": -1.61, "r²SCAN+rVV10": -1.7, "optB88-vdW": -1.59, "BEEF-vdW": -1.5}, {"member": "R = octyl", "rev-vdW-DF2": -1.8, "r²SCAN+rVV10": -1.89, "optB88-vdW": -1.78, "BEEF-vdW": -1.69}, {"member": "R = 1H,1H,2H,2H-perfluorodecyl", "rev-vdW-DF2": -0.13, "r²SCAN+rVV10": -0.2, "optB88-vdW": -0.1, "BEEF-vdW": 0.01}, {"member": "R = dodecyl", "rev-vdW-DF2": -1.8, "r²SCAN+rVV10": -1.88, "optB88-vdW": -1.78, "BEEF-vdW": -1.69}, {"member": "R = octadecyl", "rev-vdW-DF2": -1.79, "r²SCAN+rVV10": -1.88, "optB88-vdW": -1.78, "BEEF-vdW": -1.69}], "agreement": {"margin": 0.3, "all methods": {"on_each_member's_sign": {"agree": 5, "disagree": 0, "too_close_to_tell": 1}, "on_each_pair's_order": {"agree": 5, "disagree": 0, "too_close_to_tell": 10}}, "r²SCAN+rVV10 against rev-vdW-DF2": {"on_each_member's_sign": {"agree": 5, "disagree": 0, "too_close_to_tell": 1}, "on_each_pair's_order": {"agree": 5, "disagree": 0, "too_close_to_tell": 10}, "mean_difference": -0.085, "mean_absolute_difference_as_percent_of_the_mean_size": 5.7, "mean_absolute_difference_in_changes_between_members_as_percent_of_their_mean_size": 1.5}, "optB88-vdW against rev-vdW-DF2": {"on_each_member's_sign": {"agree": 5, "disagree": 0, "too_close_to_tell": 1}, "on_each_pair's_order": {"agree": 5, "disagree": 0, "too_close_to_tell": 10}, "mean_difference": 0.0233, "mean_absolute_difference_as_percent_of_the_mean_size": 1.6, "mean_absolute_difference_in_changes_between_members_as_percent_of_their_mean_size": 2.0}, "BEEF-vdW against rev-vdW-DF2": {"on_each_member's_sign": {"agree": 5, "disagree": 0, "too_close_to_tell": 1}, "on_each_pair's_order": {"agree": 5, "disagree": 0, "too_close_to_tell": 10}, "mean_difference": 0.113, "mean_absolute_difference_as_percent_of_the_mean_size": 7.6, "mean_absolute_difference_in_changes_between_members_as_percent_of_their_mean_size": 2.2}}}]}